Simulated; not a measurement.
{"series": "Pairs of Al on a site of Si with a defect on a site of O in orthorhombic Si2N2O, at the charge 0", "what_changes": "the partner", "about": "These values are gathered from the members' own records, and the series may have further members that aren't given here. A pair of members is compared in the methods that have both. The methods disagree on it if two put it in opposite orders, each by more than any stated margin, and it's otherwise too close to tell if one is within that margin. Signs are counted likewise. A percentage is null where the mean size is within the margin. Agreement between methods doesn't show that they're right.", "quantities": [{"quantity": "the relaxation volume, in Å³", "methods_and_checks": ["Plane-wave PAW DFT, from supercells' stresses, with each method on its own lattice. Against measurements, and as a share of their mean size, HSE06 missed the volumes of 12 dopants in Si, Ge, GaAs and diamond by 20% on average, the pressure shifts of 16 levels in Si, Ge, GaAs and InP by 19%, and the traceless dipoles of 6 defects in Si and diamond by 26%, with every clear sign right. Most of those levels' shifts are largely the band's own. No other host was checked, and so no oxide or nitride."], "members": [{"member": "F on a site of O", "HSE06": 6.7, "DD-r²SCAN": 6.5, "r²SCAN": 6.6}, {"member": "N on a site of O", "HSE06": 10.3, "DD-r²SCAN": 10.3, "r²SCAN": 10.3}], "agreement": {"margin": 0.7, "all methods": {"on_each_member's_sign": {"agree": 2, "disagree": 0}, "on_each_pair's_order": {"agree": 1, "disagree": 0}}, "DD-r²SCAN against HSE06": {"on_each_member's_sign": {"agree": 2, "disagree": 0}, "on_each_pair's_order": {"agree": 1, "disagree": 0}, "mean_difference": -0.1, "mean_absolute_difference_as_percent_of_the_mean_size": 1.2, "mean_absolute_difference_in_changes_between_members_as_percent_of_their_mean_size": 5.6}, "r²SCAN against HSE06": {"on_each_member's_sign": {"agree": 2, "disagree": 0}, "on_each_pair's_order": {"agree": 1, "disagree": 0}, "mean_difference": -0.05, "mean_absolute_difference_as_percent_of_the_mean_size": 0.6, "mean_absolute_difference_in_changes_between_members_as_percent_of_their_mean_size": 2.8}}}]}